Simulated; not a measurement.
{"formula": "MgV2O2F8", "space_group": "C2/m", "property": "infrared spectrum", "method": {"name": "r²SCAN+rVV10, from the harmonic vibrations at Γ and the Born charges, with the response to a field in r²SCAN", "program": "dft", "known_error": "In our tests of r²SCAN on 200 measured infrared and Raman lines of 41 crystals, half of the frequencies were within 1.6% and nine in ten within 7%, soft ones worst, but no intensity was compared with a measurement."}, "notes": ["By symmetry, the optical modes are 11Ag + 7Bg, seen in Raman spectra alone; and 7Au + 11Bu, seen in infrared spectra alone.", "Only a few kinds of bond are examined in naming a mode's motion, so it may also stretch others.", "The lines are at their harmonic, transverse frequencies. Stability away from Γ wasn't calculated. Intensities are areas, averaged over directions and for a mole of the formula as it's written. A relative one has the largest as 100, and is null where symmetry forbids the line. Brackets give the direction of the field that is absorbed. Only the main shares of the kinetic energy are given.", "The remaining notes are on the crystal's structure and ground state.", "In our tests on thirteen oxides of pentavalent V, the gap in r²SCAN was from 13% narrower than the measured one to 30% wider, and more often wider."], "caution": "Some of these results are doubtful; see the notes after them.", "structure": {"cell": {"a": 8.445, "b": 6.393, "c": 7.465, "beta": 117.15}, "sites": [["Mg", "2a", 0, 0, 0], ["V", "4i", 0.3114, 0, 0.7783], ["O", "4i", 0.2315, 0, 0.5455], ["F", "4i", 0.1139, 0, 0.8197], ["F", "4i", 0.452, 0, 0.138], ["F", "8j", 0.1686, 0.2191, 0.1657]], "relaxed_in": "r²SCAN+rVV10", "starting_structure": "a guess, made by putting other elements into another crystal's structure, and relaxing or resizing it with learned potentials"}, "values": {"infrared_active_lines": 18, "strongest_line_cm-1": 600, "its_intensity_km_per_mol": 1191, "total_intensity_km_per_mol": 4549, "highest_polar_longitudinal_frequency_cm-1": 1144, "lines": [{"frequency_cm-1": 39, "symmetry": "Bg", "relative_intensity": null, "raman_active": true, "kinetic_energy": "F 89%"}, {"frequency_cm-1": 110, "symmetry": "Au (∥ b)", "relative_intensity": 0, "raman_active": false, "kinetic_energy": "F 95%"}, {"frequency_cm-1": 114, "symmetry": "Ag", "relative_intensity": null, "raman_active": true, "kinetic_energy": "F 52%, V 26%, O 22%"}, {"frequency_cm-1": 132, "symmetry": "Ag", "relative_intensity": null, "raman_active": true, "kinetic_energy": "F 49%, O 30%, V 21%"}, {"frequency_cm-1": 138, "symmetry": "Bg", "relative_intensity": null, "raman_active": true, "kinetic_energy": "F 59%, V 30%"}, {"frequency_cm-1": 140, "symmetry": "Bu (⊥ b)", "relative_intensity": 2, "raman_active": false, "kinetic_energy": "F 63%, O 35%"}, {"frequency_cm-1": 145, "symmetry": "Au (∥ b)", "relative_intensity": 2, "raman_active": false, "kinetic_energy": "F 65%, O 33%"}, {"frequency_cm-1": 167, "symmetry": "Bg", "relative_intensity": null, "raman_active": true, "kinetic_energy": "F 68%, O 32%"}, {"frequency_cm-1": 172, "symmetry": "Ag", "relative_intensity": null, "raman_active": true, "kinetic_energy": "F 40%, V 37%, O 23%"}, {"frequency_cm-1": 208, "symmetry": "Bu (⊥ b)", "relative_intensity": 3, "raman_active": false, "kinetic_energy": "F 86%"}, {"frequency_cm-1": 224, "symmetry": "Bu (⊥ b)", "relative_intensity": 9, "raman_active": false, "kinetic_energy": "F 60%, V 17%, Mg 15%"}, {"frequency_cm-1": 234, "symmetry": "Ag", "relative_intensity": null, "raman_active": true, "kinetic_energy": "F 88%"}, {"frequency_cm-1": 239, "symmetry": "Bg", "relative_intensity": null, "raman_active": true, "kinetic_energy": "F 80%"}, {"frequency_cm-1": 251, "symmetry": "Au (∥ b)", "relative_intensity": 22, "raman_active": false, "kinetic_energy": "F 80%"}, {"frequency_cm-1": 275, "symmetry": "Bu (⊥ b)", "relative_intensity": 3, "raman_active": false, "kinetic_energy": "F 37%, V 24%, O 24%"}, {"frequency_cm-1": 279, "symmetry": "Ag", "relative_intensity": null, "raman_active": true, "kinetic_energy": "F 84%"}, {"frequency_cm-1": 288, "symmetry": "Au (∥ b)", "relative_intensity": 12, "raman_active": false, "kinetic_energy": "O 52%, F 24%, Mg 21%"}, {"frequency_cm-1": 317, "symmetry": "Bu (⊥ b)", "relative_intensity": 15, "raman_active": false, "kinetic_energy": "F 43%, O 28%, Mg 17%"}, {"frequency_cm-1": 340, "symmetry": "Bg", "relative_intensity": null, "raman_active": true, "kinetic_energy": "F 83%"}, {"frequency_cm-1": 350, "symmetry": "Au (∥ b)", "relative_intensity": 0, "raman_active": false, "kinetic_energy": "F 92%"}, {"frequency_cm-1": 351, "symmetry": "Ag", "relative_intensity": null, "raman_active": true, "kinetic_energy": "F 49%, O 30%, V 22%"}, {"frequency_cm-1": 355, "symmetry": "Bg", "relative_intensity": null, "raman_active": true, "kinetic_energy": "F 60%, O 23%, V 16%"}, {"frequency_cm-1": 358, "symmetry": "Ag", "relative_intensity": null, "raman_active": true, "kinetic_energy": "F 84%"}, {"frequency_cm-1": 366, "symmetry": "Bu (⊥ b)", "relative_intensity": 22, "raman_active": false, "kinetic_energy": "Mg 66%, F 29%"}, {"frequency_cm-1": 400, "symmetry": "Bu (⊥ b)", "relative_intensity": 13, "raman_active": false, "kinetic_energy": "Mg 49%, F 35%"}, {"frequency_cm-1": 435, "symmetry": "Au (∥ b)", "relative_intensity": 11, "raman_active": false, "kinetic_energy": "Mg 48%, F 34%"}, {"frequency_cm-1": 494, "symmetry": "Ag", "relative_intensity": null, "raman_active": true, "kinetic_energy": "F 99%", "motion": "stretches V–F"}, {"frequency_cm-1": 518, "symmetry": "Bu (⊥ b)", "relative_intensity": 4, "raman_active": false, "kinetic_energy": "F 96%", "motion": "stretches V–F"}, {"frequency_cm-1": 583, "symmetry": "Bg", "relative_intensity": null, "raman_active": true, "kinetic_energy": "F 61%, V 39%", "motion": "stretches V–F"}, {"frequency_cm-1": 600, "symmetry": "Au (∥ b)", "relative_intensity": 100, "raman_active": false, "kinetic_energy": "F 61%, V 39%", "motion": "stretches V–F"}, {"frequency_cm-1": 629, "symmetry": "Bu (⊥ b)", "relative_intensity": 82, "raman_active": false, "kinetic_energy": "F 65%, V 34%", "motion": "stretches V–F"}, {"frequency_cm-1": 635, "symmetry": "Ag", "relative_intensity": null, "raman_active": true, "kinetic_energy": "F 62%, V 37%", "motion": "stretches V–F"}, {"frequency_cm-1": 658, "symmetry": "Bu (⊥ b)", "relative_intensity": 31, "raman_active": false, "kinetic_energy": "F 87%", "motion": "stretches V–F"}, {"frequency_cm-1": 662, "symmetry": "Ag", "relative_intensity": null, "raman_active": true, "kinetic_energy": "F 93%", "motion": "stretches V–F"}, {"frequency_cm-1": 1109, "symmetry": "Bu (⊥ b)", "relative_intensity": 51, "raman_active": false, "kinetic_energy": "O 76%, V 24%", "motion": "stretches V–O"}, {"frequency_cm-1": 1129, "symmetry": "Ag", "relative_intensity": null, "raman_active": true, "kinetic_energy": "O 73%, V 26%", "motion": "stretches V–O"}]}, "ground_state": {"method": "r²SCAN+rVV10", "program": "dft", "energy_above_hull_meV_per_atom": 0, "magnetic_order": "none"}, "notes_on_the_results": {"notes": ["The second strongest line, at 629 cm⁻¹, is 82% as strong as the strongest, so a small error could make them change places.", "The Born charges, as means over directions and each element's atoms, are 2.55 for Mg, 3.64 for V, −0.76 for O and −1.04 for F. A line's dipole needn't follow from the mean Born charges, since their principal values run from −1.59 to −0.32 for O and from −2.09 to −0.52 for F."]}, "run_times": {"this_property": ["r²SCAN+rVV10 finite-difference Γ-point phonons with their ground state (13 atoms, 60 k-points): 51 s on 16 vCPUs (AMD EPYC).", "r²SCAN DFPT permittivity and Born charges with their ground state (13 atoms, 60 k-points, further k-points of its own for the field's response): 13 s on 16 vCPUs (AMD EPYC).", "Together these used 17 vCPU-minutes."]}}